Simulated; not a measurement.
{"series": "Ordered monolayers: R = benzyl; bare Ta(110); 5.21 molecules per nm²", "what_changes": "the head", "about": "These values are gathered from the members' own records, and the series may have further members that aren't given here. A pair of members is compared in the methods that have both. The methods disagree on it if two put it in opposite orders, each by more than any stated margin, and it's otherwise too close to tell if one is within that margin. Signs are counted likewise. A percentage is null where the mean size is within the margin. Agreement between methods doesn't show that they're right.", "quantities": [{"quantity": "the energy of the equation, per molecule, in eV", "methods_and_checks": ["Plane-wave PAW DFT in VASP 6.6.1, at 0 K with no vibrations. rev-vdW-DF2 relaxed the structures, and r²SCAN+rVV10, optB88-vdW and BEEF-vdW are single points on those. These calculations missed our marks against measured monolayers, as their changes of work function are off by 69 to 87%, mostly too negative, and their energies are unchecked. A second, harder search of 55 random layers found a packing over 0.1 eV lower for 3 of them, by up to 0.3 eV (16%). It moved their changes of work function, which depend strongly on the packing, by about 0.14 eV (12%) on average, and by up to 1.6 eV."], "members": [{"member": "R–COOH → RCOO* + ½ H₂", "note": "A carboxylate has bent over, and binds through its carbon too, with two single C–O bonds. Its dipole is unlike the upright form's.", "rev-vdW-DF2": -3.22, "r²SCAN+rVV10": -3.62, "optB88-vdW": -3.38, "BEEF-vdW": -2.38}, {"member": "R–PO(OH)₂ → RPO₃H* + ½ H₂", "rev-vdW-DF2": -2.86, "r²SCAN+rVV10": -3.17, "optB88-vdW": -3.14, "BEEF-vdW": -2.02}, {"member": "R–SH → RS* + ½ H₂", "rev-vdW-DF2": -2.83, "r²SCAN+rVV10": -3.15, "optB88-vdW": -2.92, "BEEF-vdW": -2.23}], "agreement": {"margin": 0.1, "all methods": {"on_each_member's_sign": {"agree": 3, "disagree": 0}, "on_each_pair's_order": {"agree": 2, "disagree": 1}}, "r²SCAN+rVV10 against rev-vdW-DF2": {"on_each_member's_sign": {"agree": 3, "disagree": 0}, "on_each_pair's_order": {"agree": 2, "disagree": 0, "too_close_to_tell": 1}, "mean_difference": -0.343, "mean_absolute_difference_as_percent_of_the_mean_size": 11.6, "mean_absolute_difference_in_changes_between_members_as_percent_of_their_mean_size": 23.1}, "optB88-vdW against rev-vdW-DF2": {"on_each_member's_sign": {"agree": 3, "disagree": 0}, "on_each_pair's_order": {"agree": 2, "disagree": 0, "too_close_to_tell": 1}, "mean_difference": -0.177, "mean_absolute_difference_as_percent_of_the_mean_size": 5.9, "mean_absolute_difference_in_changes_between_members_as_percent_of_their_mean_size": 48.7}, "BEEF-vdW against rev-vdW-DF2": {"on_each_member's_sign": {"agree": 3, "disagree": 0}, "on_each_pair's_order": {"agree": 2, "disagree": 0, "too_close_to_tell": 1}, "mean_difference": 0.76, "mean_absolute_difference_as_percent_of_the_mean_size": 25.6, "mean_absolute_difference_in_changes_between_members_as_percent_of_their_mean_size": 61.5}}}, {"quantity": "the change of work function, in eV", "methods_and_checks": ["Plane-wave PAW DFT in VASP 6.6.1, at 0 K with no vibrations. rev-vdW-DF2 relaxed the structures, and r²SCAN+rVV10, optB88-vdW and BEEF-vdW are single points on those. These calculations missed our marks against measured monolayers, as their changes of work function are off by 69 to 87%, mostly too negative, and their energies are unchecked. A second, harder search of 55 random layers found a packing over 0.1 eV lower for 3 of them, by up to 0.3 eV (16%). It moved their changes of work function, which depend strongly on the packing, by about 0.14 eV (12%) on average, and by up to 1.6 eV."], "members": [{"member": "R–COOH → RCOO* + ½ H₂", "note": "A carboxylate has bent over, and binds through its carbon too, with two single C–O bonds. Its dipole is unlike the upright form's.", "rev-vdW-DF2": -1.13, "r²SCAN+rVV10": -1.26, "optB88-vdW": -1.04, "BEEF-vdW": -1.02}, {"member": "R–PO(OH)₂ → RPO₃H* + ½ H₂", "rev-vdW-DF2": -2.54, "r²SCAN+rVV10": -2.75, "optB88-vdW": -2.52, "BEEF-vdW": -2.49}, {"member": "R–SH → RS* + ½ H₂", "rev-vdW-DF2": -2.13, "r²SCAN+rVV10": -2.34, "optB88-vdW": -2.09, "BEEF-vdW": -2.07}], "agreement": {"margin": 0.3, "all methods": {"on_each_member's_sign": {"agree": 3, "disagree": 0}, "on_each_pair's_order": {"agree": 3, "disagree": 0}}, "r²SCAN+rVV10 against rev-vdW-DF2": {"on_each_member's_sign": {"agree": 3, "disagree": 0}, "on_each_pair's_order": {"agree": 3, "disagree": 0}, "mean_difference": -0.183, "mean_absolute_difference_as_percent_of_the_mean_size": 9.5, "mean_absolute_difference_in_changes_between_members_as_percent_of_their_mean_size": 5.7}, "optB88-vdW against rev-vdW-DF2": {"on_each_member's_sign": {"agree": 3, "disagree": 0}, "on_each_pair's_order": {"agree": 3, "disagree": 0}, "mean_difference": 0.05, "mean_absolute_difference_as_percent_of_the_mean_size": 2.6, "mean_absolute_difference_in_changes_between_members_as_percent_of_their_mean_size": 5.0}, "BEEF-vdW against rev-vdW-DF2": {"on_each_member's_sign": {"agree": 3, "disagree": 0}, "on_each_pair's_order": {"agree": 3, "disagree": 0}, "mean_difference": 0.0733, "mean_absolute_difference_as_percent_of_the_mean_size": 3.8, "mean_absolute_difference_in_changes_between_members_as_percent_of_their_mean_size": 4.3}}}]}